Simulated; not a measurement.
{"formula": "La2AgIn", "space_group": "P4/mmm", "property": "orbital make-up of the electronic states", "method": {"name": "r²SCAN, with Löwdin's projections of the states", "program": "our DFT code", "known_error": "In our tests on 61 crystals, our DFT code and VASP agreed within 0.05 eV on a centre and 1 point on a share nine times in ten, but another choice of orbitals often changes a share by 10 to 60% of itself, and typically moves a centre by 0.1 eV, or by 0.3 for an early metal's d and 0.7 for a metal's p."}, "notes": ["Our DFT code projects the states on free atoms' orbitals, made orthogonal by Löwdin's method, and our own script averages over energy, so counts and shares are approximate.", "A shell's centre is the mean energy of the middle 80% of its filled states, over all its element's atoms, and its marks are the means around their 10% and 90% points. Its count includes its share of the bonds, so a formally empty shell has one too.", "Energies are from the Fermi level, and states are counted down to −12 eV, or −17 for La 5d, In 5s and In 5p. A shell may have gaps between its marks, so its centre is a mean and needn't be a level. Weight in a distant band can pull a mark far out, and the centre too.", "Densities of states are of both spins, and are converged to about 5%, except beside narrow peaks and in dips. Those at the Fermi level are averaged over about 0.1 eV, so beside a steep edge they take in its tail.", "The rest of the states lies in shells that aren't named, such as most elements' outer s, or in no orbital, as between the atoms. Most metals' empty p shells aren't projected on, so their neighbours' counts and shares take in part of that weight.", "The d shell of La is wide enough to take in part of the neighbours' states, so its weight in the filled states and at the Fermi level can be too high.", "The f shell of La is empty in the free atom, so its count is mixed in from other states, and its weight in the filled states and at the Fermi level depends much on the projection.", "These states are calculated without spin–orbit coupling, which would split In 5p."], "caution": "The crystal's structure or ground state is in some doubt; see the notes after the results.", "structure": {"cell": {"a": 3.807, "c": 8.098}, "sites": [["La", "2g", 0, 0, 0.2402], ["Ag", "1c", 0.5, 0.5, 0], ["In", "1d", 0.5, 0.5, 0.5]], "relaxed_in": "r²SCAN", "starting_structure": "a guess, made by putting other elements into another crystal's structure, and relaxing or resizing it with learned potentials"}, "values": {"filled_shells": {"La 5d": {"electrons_per_atom": 2.2, "centre_eV": -1.67, "lower_mark_eV": -5.0, "upper_mark_eV": -0.2}, "La 4f": {"electrons_per_atom": 0.1, "centre_eV": -1.21, "lower_mark_eV": -4.6, "upper_mark_eV": -0.1}, "Ag 4d": {"electrons_per_atom": 9.7, "centre_eV": -5.0, "lower_mark_eV": -5.2, "upper_mark_eV": -4.7}, "In 5s": {"electrons_per_atom": 1.2, "centre_eV": -5.3, "lower_mark_eV": -6.3, "upper_mark_eV": -3.5}, "In 5p": {"electrons_per_atom": 2.0, "centre_eV": -1.4, "lower_mark_eV": -3.7, "upper_mark_eV": -0.4}}, "states_at_the_fermi_level_per_eV_per_atom": 0.82, "mean_states_per_eV_per_atom_in_ranges_from_the_fermi_level": {"−1.5 to 0 eV": 0.75, "−0.3 to 0 eV": 0.87, "0 to 0.3 eV": 0.89, "0 to 1.5 eV": 1.24}, "shares_at_the_fermi_level_percent": {"La 5d": 67, "In 5p": 14, "La 4f": 6, "Ag 4d": 2, "In 5s": 1, "the rest": 10}, "states_at_the_fermi_level_per_eV_per_atom_of_its_element": {"La 5d": 1.1, "La 4f": 0.1, "Ag 4d": 0.056, "In 5s": 0.035, "In 5p": 0.45}}, "ground_state": {"method": "r²SCAN", "program": "our DFT code", "energy_above_hull_meV_per_atom": 18, "magnetic_order": "ferromagnetic", "kind_of_order_is_decided_in_this_method": false}, "notes_on_the_results": {"notes": ["Within 1.5 eV of the Fermi level the density of states, per eV and atom and averaged over about 0.1 eV, is highest (2.26) at the upper end of that range. Within 1.5 eV of the Fermi level it is lowest (0.49) at −1.20 eV.", "The remaining notes are on the crystal's structure and ground state.", "Learned potentials relaxed some other structures of this formula and put them higher, and DFT didn't calculate them, so one may still be lower.", "The magnetic order is undecided, since the lowest states are too close to rank with confidence. DFT often gives a metal weak moments that the real one lacks, so this one's may not be real."]}, "run_times": {"this_property": ["Our DFT code, r²SCAN single point with density of states (4 atoms, 405 k-points, 2,312-point k-mesh for the density of states, spin-polarised): 73 s on 4 vCPUs (AMD EPYC)."]}}